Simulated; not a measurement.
{"material": "I4/mmm Gd₂BiO₂(101) on Cmcm BaPdS₂(010)", "family": "metals on semiconductors and insulators", "design": {"substrate": "BaPdS2", "film": "Gd2BiO2", "fit": 1}, "method": "One abrupt interface between two stoichiometric slabs in vacuum, at 0 K, with the film strained to the substrate. Indices are on the axes of each space group's standard setting. Each crystal was relaxed beforehand in r²SCAN+rVV10 in VASP. The learned potential PET-MAD ranked its faces and endings, and with D3 chose the arrangement, and but for magnetic metals and some other magnets set the film's thinning and inner displacements and each slab's far face, which DFT holds as they are. r²SCAN+rVV10 in our DFT code (PAW, 480 eV, dipole correction) relaxed up to 6 Å on each side of the interface, and the same atoms of each slab alone, for up to three pairs of endings. The values are those of the pair with the highest work of separation less the cost of its two cuts, which is the potential's less what the bare slabs gain in DFT. Band edges are those of the unstrained bulk crystals in HSE06, plus any spin–orbit shift from r²SCAN in VASP, lined up by the atoms' potentials in each slab's middle, and followed to the interface along any field there.", "check_against_measurements": {"summary": "The barriers were compared with published measurements on 249 pairs, whatever face was measured and with a pair's two barriers related by its measured gap, and were 0.45 eV off for electrons and 0.53 for holes (root mean square), with the largest misses on wide gaps. Their differences between two substrates under one metal beat predicting none, though for electrons only narrowly without the gaps of over 5 eV, but those between two metals on one substrate didn't: they were 0.44 eV off against 0.38, though 70% of those measured at 0.2 eV or more had the right sign. The works were compared with those of 62 pairs, mostly from liquid drops on ceramics or glass and then raised by 28% (the median by which the solid metals' calculated surface energies exceed their liquids' measured surface tensions), and were 0.76 J/m² too high on average, most of all on nitrides, SiC and diamond, and their differences were worse than predicting none (1.04 against 0.54 J/m²). The dipole is unchecked. Where two metals' barriers were calculated to differ by 0.65 eV or more, the measured difference was typically a third of that, so a ranking of metals is the calculation's, and may not hold in real contacts. The 25 electron barriers that were calculated at 0.6 eV or less, with 1.5 eV or more for holes, were 0.5 eV too low on average. About a fifth of the library was added after this comparison: most of its magnets, ordered alloys and semimetals, every crystal of over 24 atoms, and those with Pr, Nd or a noble gas. Eleven electron barriers with those metals, seven of them Cr's, were then 0.77 eV off, or 0.43 without Cr on BN, which was 2.2 eV too low. Three more were stopped unfinished.", "properties": {"electron barrier": {"bar": "missed, with an error in a change of substrate of 0.63 eV, against a bar of 0.40 and 1.31 for predicting no change", "least_change_taken_as_resolved": "0.65 eV"}, "hole barrier": {"bar": "missed, with an error in a change of substrate of 0.80 eV, against a bar of 0.40 and 1.71 for predicting no change", "least_change_taken_as_resolved": "0.8 eV"}}, "failed": {"a barrier's change between two metals on one substrate": "an error of 0.44 eV, against a bar of 0.40 and 0.38 for predicting no change", "work of separation": "an error in a change of 1.04 J/m², against a bar of 0.45 and 0.54 for predicting no change"}}, "known_limit": "Against measurements of liquid metals on crystals with a gap, this method's works of separation did worse than predicting no change. They are those of ideal, clean faces, and can be many times the measured ones, above all on diamond, SiC and nitrides. Where our DFT code holds a lanthanide's 4f shell in the core, it uses pslibrary's PAW files with an added f projector. That projector was set by agreement with VASP, so a repeat in VASP isn't wholly independent.", "warnings": ["The 4f electrons of Gd are held in the core, as for a trivalent atom, by pslibrary's PAW files with an added f projector that was set by agreement with VASP.", "Nothing tests how far the two crystals would react in time, or whether this interface could be grown. Other faces, endings or oxygen contents can give very different values."], "caution": "Some of these results are doubtful; see the notes after them.", "substrate": {"formula": "BaPdS2", "space_group": "Cmcm", "lattice_lengths_A": [6.777, 10.667, 5.605], "face": "(010)", "cells_in_the_ending": 1, "outer_planes_before_relaxing": "Ba, S₂ at 0.6 Å, Pd₂ at 1.6 Å, S₂ at 2.6 Å", "on_the_relaxed_bare_face": "each element's outermost atom lies at a depth of 0.0 Å for Ba, 0.4 Å for S and 1.4 Å for Pd", "hse06_gap_eV": 1.2, "r2scan_rvv10_gap_without_spin_orbit_coupling_eV": 0.33, "spin_orbit_coupling_included": true, "bare_ionisation_energy_eV": 4.15, "bare_electron_affinity_eV": 2.95}, "film": {"formula": "Gd2BiO2", "space_group": "I4/mmm", "lattice_lengths_A": [3.882, 3.882, 13.511], "face": "(101)", "cells_in_the_ending": 1, "outer_planes_before_relaxing": "Gd, O at 0.3 Å, Bi at 1.2 Å, O at 2.2 Å", "on_the_relaxed_bare_face": "each element's outermost atom lies at a depth of 0.0 Å for Gd, 0.0 Å for O and 1.0 Å for Bi", "note": "The lattice lengths are the unstrained crystal's, and the bare levels the strained film's.", "bare_work_function_eV": 2.81}, "fit": "3 cells of Gd₂BiO₂(101) on 2 of BaPdS₂(010), with [13-1] along [101], in 76.0 Å² and 140 atoms; the film is strained by −3.6% and −3.8% in the plane and +4.7% along its normal", "values": {"electron_barrier_eV": 0.1, "hole_barrier_eV": 1.1, "work_of_separation_J_per_m2": 1.31, "shortest_distance_across_A": 2.61, "interface_dipole_eV": -0.23}, "standard_errors": {"electron_barrier_eV": 0.2, "hole_barrier_eV": 0.2, "interface_dipole_eV": 0.2}, "definitions": {"electron_barrier_eV": "The substrate's conduction edge less the Fermi level.", "hole_barrier_eV": "The Fermi level less the substrate's valence edge.", "work_of_separation_J_per_m2": "The energy to part the interface into two relaxed slabs, with the film still strained.", "shortest_distance_across_A": "The shortest distance between an atom of the substrate and one of the film.", "interface_dipole_eV": "How far joining raises the film's levels against the substrate's, from where a common vacuum level puts them.", "standard_errors": "Rough allowances for tied endings, a field in a slab, charge in r²SCAN's bands or a semimetal's gap on the k-mesh. They aren't statistical, and leave out the method's own error."}, "search": ["the learned potential PET-MAD, with D3's dispersion, relaxed 30 placings of 3 pairs of endings, and has a work of separation of 1.38 J/m² for this one", "BaPdS₂ ends, before relaxing and in one cell of its face, in Ba, S₂ at 0.6 Å, Pd₂ at 1.6 Å, S₂ at 2.6 Å", "Gd₂BiO₂ ends, before relaxing and in one cell of its face, in Gd, O at 0.3 Å, Bi at 1.2 Å, O at 2.2 Å", "the potential has no spin, and was given Y in place of Gd"], "other_endings": ["in the same DFT with Gd₂BiO₂ ending in O, Gd at 0.3 Å, Gd at 1.6 Å, O at 1.9 Å, which ranks 0.10 J/m² behind: electron barrier 0.09 eV, hole barrier 1.11 eV, dipole −0.75 eV and work of separation 1.09 J/m², with a bare work function of 2.29 eV for Gd₂BiO₂ and O–Ba nearest across (its joined cell's furthest atom, of Bi, moved 0.71 Å; less sure, for charge in r²SCAN's own bands)", "in the same DFT with Gd₂BiO₂ ending in Bi, O at 0.9 Å, Gd at 1.2 Å, Gd at 2.5 Å, which ranks 0.17 J/m² behind: electron barrier 0.13 eV, hole barrier 1.07 eV, dipole +0.35 eV and work of separation 1.01 J/m², with a bare work function of 3.42 eV for Gd₂BiO₂ and O–Ba nearest across (its joined cell's furthest atom, of Bi, moved 1.44 Å; less sure, for charge in r²SCAN's own bands and a rearranged joined cell)"], "bonding": "shortest distance across 2.61 Å (O–Ba, the film's atom first); contacts within 1.17 times their covalent radii and 0.7 Å of both atoms' shortest: O–Ba 3.9 per nm² at 2.61–3.14 Å, Gd–S 5.3 per nm² at 2.79–2.86 Å, Gd–Pd 5.3 per nm² at 3.40–3.70 Å, Bi–Ba 1.3 per nm² at 3.51 Å, Gd–Ba 1.3 per nm² at 3.66 Å", "structure": {"cell_A": [[5.605, 6.777, 0.0], [-5.605, 6.777, 0.0], [0.0, 0.0, 53.76]], "symbols": "Ba S S Pd Pd S S Ba Ba S S Pd Pd S S Ba Ba S S Pd Pd S S Ba Ba S S Pd Pd S S Ba Ba S S Pd Pd S S Ba Ba S S Pd Pd S S Ba Ba S S Pd Pd S S Ba Ba S S Pd Pd S S Ba Ba S S Pd Pd S S Ba Ba S S Pd Pd S S Ba Gd O Bi O Gd Gd O Bi O Gd Gd O Bi O Gd Gd O Bi O Gd Gd O Bi O Gd Gd O Bi O Gd Gd O Bi O Gd Gd O Bi O Gd Gd O Bi O Gd Gd O Bi O Gd Gd O Bi O Gd Gd O Bi O Gd", "substrate_atoms": 80, "positions_from_the_learned_potential_A": [[1.4, 3.39, 6.95], [-1.4, 8.39, 7.29], [4.2, 5.17, 7.29], [-2.8, 6.78, 8.34], [-0.0, 0.01, 8.34], [1.4, 5.17, 9.41], [-4.2, 8.4, 9.41], [-1.4, 10.17, 9.98], [-4.2, 6.78, 12.11], [-1.4, 11.77, 12.69], [-1.4, 8.56, 12.69], [2.8, 3.39, 13.72], [0.0, 3.39, 13.72], [1.4, 1.78, 14.74], [1.4, 5.0, 14.74], [-1.4, 6.78, 15.32], [1.4, 3.39, 17.44], [-1.4, 8.39, 18.02], [4.2, 5.17, 18.02], [-2.8, 6.78, 19.05], [0.0, 0.0, 19.05], [1.4, 5.17, 20.08], [-4.2, 8.39, 20.08], [-1.4, 10.17, 20.65], [-4.2, 6.78, 22.78], [-1.4, 11.77, 23.35], [-1.4, 8.56, 23.35], [2.8, 3.39, 24.38], [0.0, 3.39, 24.38], [1.4, 1.78, 25.41], [1.4, 5.0, 25.41], [-1.4, 6.78, 25.99], [1.4, 3.46, 28.05], [-1.4, 8.33, 28.73], [-1.41, 11.8, 28.73], [-2.8, 6.76, 29.84], [-0.01, 13.5, 29.65], [1.42, 5.21, 31.05], [1.28, 1.66, 30.59], [-1.42, 9.96, 31.36], [1.4, 10.17, 6.95], [4.2, 8.39, 7.29], [-1.4, 5.17, 7.29], [2.81, 6.78, 8.34], [-0.0, 6.78, 8.34], [-4.2, 5.17, 9.41], [1.4, 8.4, 9.41], [-1.4, 3.39, 9.98], [1.4, 6.78, 12.11], [-1.4, 5.0, 12.69], [-1.4, 1.78, 12.69], [2.8, 10.17, 13.72], [-0.0, 10.17, 13.72], [1.4, 8.56, 14.74], [1.4, 11.77, 14.74], [4.2, 6.78, 15.32], [1.4, 10.17, 17.44], [4.2, 8.39, 18.02], [-1.4, 5.17, 18.02], [2.8, 6.78, 19.05], [0.0, 6.78, 19.05], [-4.2, 5.17, 20.08], [1.4, 8.39, 20.08], [-1.4, 3.39, 20.65], [1.4, 6.78, 22.78], [-1.4, 5.0, 23.35], [-1.4, 1.78, 23.35], [2.8, 10.17, 24.38], [-0.0, 10.17, 24.38], [1.4, 8.56, 25.41], [1.4, 11.77, 25.41], [4.2, 6.78, 25.99], [1.39, 10.23, 28.06], [4.19, 8.33, 28.6], [-1.4, 5.12, 28.77], [2.8, 6.71, 29.67], [-0.01, 6.76, 29.85], [-4.23, 5.23, 31.04], [1.52, 8.42, 30.61], [-1.41, 3.24, 31.27], [0.49, 6.05, 46.81], [-1.38, 5.03, 46.81], [-1.38, 8.56, 45.72], [0.49, 5.4, 44.8], [0.49, 11.07, 44.58], [0.49, 6.92, 43.16], [-1.38, 5.77, 42.88], [-1.38, 9.47, 41.96], [0.49, 6.4, 41.0], [-1.38, 5.32, 40.68], [0.49, 7.89, 39.33], [-1.38, 6.8, 39.01], [-1.36, 10.45, 38.21], [0.49, 7.34, 37.15], [-1.39, 6.16, 36.93], [0.45, 8.69, 35.4], [-1.39, 7.54, 35.26], [-1.26, 11.37, 34.6], [0.29, 8.02, 33.28], [-1.39, 6.76, 33.25], [4.22, 6.05, 46.81], [2.35, 5.03, 46.81], [2.35, 8.56, 45.72], [4.22, 5.4, 44.8], [-1.38, 4.29, 44.58], [4.22, 6.92, 43.16], [2.36, 5.77, 42.88], [2.35, 9.47, 41.96], [4.22, 6.4, 41.0], [2.36, 5.32, 40.68], [4.22, 7.89, 39.33], [2.36, 6.8, 39.01], [2.31, 10.43, 38.15], [4.22, 7.42, 37.11], [2.37, 6.24, 36.86], [-1.39, 1.94, 35.28], [2.34, 7.62, 35.1], [-3.42, 4.47, 34.67], [4.21, 8.1, 33.06], [2.24, 7.09, 32.93], [-3.25, 6.05, 46.81], [0.49, 11.81, 46.81], [0.48, 1.78, 45.72], [-3.25, 5.4, 44.8], [2.36, 4.29, 44.58], [-3.25, 6.92, 43.16], [0.49, 12.54, 42.88], [0.48, 2.69, 41.96], [-3.25, 6.4, 41.0], [0.49, 12.09, 40.68], [-3.25, 7.89, 39.33], [-5.12, 6.8, 39.01], [0.52, 3.66, 38.15], [-3.25, 7.37, 37.15], [-5.13, 6.27, 36.86], [-3.21, 8.73, 35.39], [0.51, 0.89, 35.1], [0.57, 4.47, 34.72], [-3.05, 8.07, 33.27], [-5.0, 7.13, 32.92]], "relaxed_positions_A": [[1.4, 3.39, 6.95], [-1.4, 8.39, 7.29], [4.2, 5.17, 7.29], [-2.8, 6.78, 8.34], [-0.0, 0.01, 8.34], [1.4, 5.17, 9.41], [-4.2, 8.4, 9.41], [-1.4, 10.17, 9.98], [-4.2, 6.78, 12.11], [-1.4, 11.77, 12.69], [-1.4, 8.56, 12.69], [2.8, 3.39, 13.72], [0.0, 3.39, 13.72], [1.4, 1.78, 14.74], [1.4, 5.0, 14.74], [-1.4, 6.78, 15.32], [1.4, 3.39, 17.44], [-1.4, 8.39, 18.02], [4.2, 5.17, 18.02], [-2.8, 6.78, 19.05], [0.0, 0.0, 19.05], [1.4, 5.17, 20.08], [-4.2, 8.39, 20.08], [-1.4, 10.17, 20.65], [-4.2, 6.78, 22.78], [-1.4, 11.77, 23.35], [-1.4, 8.56, 23.35], [2.8, 3.39, 24.38], [0.0, 3.39, 24.38], [1.4, 1.78, 25.41], [1.4, 5.0, 25.41], [-1.4, 6.78, 25.99], [1.41, 3.46, 28.08], [-1.39, 8.33, 28.73], [-1.4, 11.79, 28.69], [-2.8, 6.76, 29.83], [-0.02, 13.49, 29.61], [1.46, 5.19, 30.95], [1.26, 1.65, 30.57], [-1.43, 9.91, 31.41], [1.4, 10.17, 6.95], [4.2, 8.39, 7.29], [-1.4, 5.17, 7.29], [2.81, 6.78, 8.34], [-0.0, 6.78, 8.34], [-4.2, 5.17, 9.41], [1.4, 8.4, 9.41], [-1.4, 3.39, 9.98], [1.4, 6.78, 12.11], [-1.4, 5.0, 12.69], [-1.4, 1.78, 12.69], [2.8, 10.17, 13.72], [0.0, 10.17, 13.72], [1.4, 8.56, 14.74], [1.4, 11.77, 14.74], [4.2, 6.78, 15.32], [1.4, 10.17, 17.44], [4.2, 8.39, 18.02], [-1.4, 5.17, 18.02], [2.8, 6.78, 19.05], [0.0, 6.78, 19.05], [-4.2, 5.17, 20.08], [1.4, 8.39, 20.08], [-1.4, 3.39, 20.65], [1.4, 6.78, 22.78], [-1.4, 5.0, 23.35], [-1.4, 1.78, 23.35], [2.8, 10.17, 24.38], [0.0, 10.17, 24.38], [1.4, 8.56, 25.41], [1.4, 11.77, 25.41], [4.2, 6.78, 25.99], [1.39, 10.23, 28.09], [4.19, 8.35, 28.59], [-1.4, 5.13, 28.77], [2.81, 6.71, 29.62], [-0.0, 6.75, 29.84], [-4.26, 5.21, 30.95], [1.54, 8.41, 30.59], [-1.41, 3.26, 31.29], [0.49, 6.06, 46.86], [-1.38, 5.04, 46.86], [-1.38, 8.57, 45.78], [0.49, 5.4, 44.86], [0.49, 11.07, 44.64], [0.49, 6.92, 43.21], [-1.38, 5.77, 42.94], [-1.38, 9.48, 42.02], [0.49, 6.41, 41.06], [-1.38, 5.32, 40.73], [0.49, 7.89, 39.39], [-1.38, 6.8, 39.06], [-1.36, 10.44, 38.28], [0.49, 7.32, 37.2], [-1.39, 6.12, 36.96], [0.45, 8.7, 35.43], [-1.4, 7.52, 35.27], [-1.2, 11.39, 34.58], [0.29, 8.06, 33.27], [-1.39, 6.75, 33.25], [4.22, 6.06, 46.86], [2.36, 5.04, 46.86], [2.35, 8.57, 45.78], [4.23, 5.4, 44.86], [-1.38, 4.3, 44.64], [4.22, 6.92, 43.21], [2.36, 5.77, 42.94], [2.35, 9.48, 42.02], [4.23, 6.41, 41.06], [2.36, 5.32, 40.73], [4.22, 7.89, 39.39], [2.36, 6.8, 39.06], [2.29, 10.43, 38.23], [4.22, 7.43, 37.15], [2.37, 6.2, 36.89], [-1.39, 1.97, 35.32], [2.34, 7.61, 35.13], [-3.47, 4.49, 34.6], [4.21, 8.12, 33.06], [2.23, 7.05, 32.95], [-3.25, 6.06, 46.86], [0.49, 11.81, 46.86], [0.49, 1.79, 45.78], [-3.25, 5.4, 44.86], [2.36, 4.3, 44.64], [-3.25, 6.92, 43.21], [0.49, 12.55, 42.94], [0.49, 2.7, 42.02], [-3.25, 6.41, 41.06], [0.49, 12.1, 40.73], [-3.25, 7.89, 39.39], [-5.12, 6.8, 39.06], [0.52, 3.64, 38.29], [-3.24, 7.38, 37.19], [-5.12, 6.25, 36.89], [-3.2, 8.79, 35.43], [0.52, 0.91, 35.13], [0.53, 4.49, 34.66], [-3.03, 8.13, 33.26], [-4.99, 7.12, 32.95]], "largest_force_eV_per_A": 0.054}, "notes_on_the_results": {"warnings": ["The Fermi level has reached r²SCAN's own conduction band, whose carriers hold it back, so the barriers are less sure. The edges are read just behind the relaxed atoms."]}, "run_times": ["structure search with the learned potential PET-MAD and D3 (140 atoms): 264 s on 16 vCPUs (AMD EPYC).", "r²SCAN+rVV10 potentials and edges of a bulk crystal in our DFT code (8 atoms): 9 s on 16 vCPUs (Intel Xeon).", "HSE06 band edges of a bulk crystal in our DFT code (8 atoms): 12 s on 16 vCPUs (AMD EPYC).", "r²SCAN+rVV10 relaxation of a slab in our DFT code, 6 runs (60 to 140 atoms): 207 to 4,191 s each on 16 vCPUs (Intel Xeon).", "r²SCAN+rVV10 single point of a slab in our DFT code, 6 runs (60 to 140 atoms): 185 to 3,855 s each on 16 vCPUs (Intel Xeon).", "r²SCAN+rVV10 relaxation of a slab in our DFT code (80 atoms): 110 s on 16 vCPUs (Intel Xeon).", "r²SCAN+rVV10 single point of a slab in our DFT code (80 atoms): 147 s on 16 vCPUs (Intel Xeon)."]}